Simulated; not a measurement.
{"formula": "LaCmO2Br2", "space_group": "P4mm", "property": "altermagnetism and spin splitting", "method": {"name": "r²SCAN+rVV10", "program": "dft", "known_error": "Its classing of a given order agreed with a second analysis for all 137 antiferromagnets in our tests, so it is as sure as the calculated order and structure."}, "notes": ["These values belong to the calculated collinear order, which may well not be the real one, and another order would have others.", "In the calculated order, spins are opposed in all of the Cm–Cm pairs at 4.06 Å and in none at 5.74 Å. The real crystal's pattern can be another.", "The values leave out spin–orbit coupling.", "The remaining notes are on the crystal's structure and ground state.", "Nearly all the compounds of Cm from which the hull is built are copies of like elements' compounds, so a missing competing phase is likelier than usual.", "The gap in r²SCAN+rVV10 is typically 20 to 30% too narrow, by our tests.", "With spin–orbit coupling a gap in r²SCAN+rVV10 is usually too narrow, so it needn't be nearer the real one than the gap without.", "r²SCAN+rVV10 can choose the wrong magnetic order, or give one to a crystal that really has none."], "caution": "The crystal's structure or ground state is in some doubt; see the notes after the results.", "values": {"is_altermagnet": false, "largest_spin_moment_within_a_sphere_μB": 6.38}, "structure": {"cell": {"a": 4.061, "c": 7.495}, "sites": [["La", "1a", 0, 0, 0], ["Cm", "1b", 0.5, 0.5, 0.3187], ["O", "2c", 0.5, 0, 0.1648], ["Br", "1a", 0, 0, 0.5183], ["Br", "1b", 0.5, 0.5, 0.7986]], "relaxed_in": "r²SCAN+rVV10", "starting_structure": "a guess, made by putting other elements into another crystal's structure, with its cell estimated from like compounds, by learned potentials and a fit to DFT's volumes"}, "ground_state": {"method": "r²SCAN+rVV10", "program": "dft", "energy_above_hull_meV_per_atom": 9, "magnetic_order": "antiferromagnetic"}, "notes_on_the_results": {"notes": ["It isn't an altermagnet, since a translation takes one spin's atoms to the other's, which makes the two spins' bands the same at every k-point. None of the orders that were searched is one.", "The remaining notes are on the crystal's structure and ground state.", "The crystal's relaxation moved far from the starting structure.", "The crystal's strongest bonds, judged by their lengths, formed layers before its relaxation, and now form a three-dimensional network."]}}